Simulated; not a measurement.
{"material": "Cmcm TiSi₂(010) on Cmcm MgTi₂O₅(110)", "family": "metals on semiconductors and insulators", "design": {"substrate": "MgTi2O5", "film": "TiSi2 Cmcm", "fit": 1}, "method": "One abrupt interface between two stoichiometric slabs in vacuum, at 0 K, with the film strained to the substrate. Indices are on the axes of each space group's standard setting. Each crystal was relaxed beforehand in r²SCAN+rVV10 in VASP. The learned potential PET-MAD ranked its faces and endings, and with D3 chose the arrangement, and but for magnetic metals and some other magnets set the film's thinning and inner displacements and each slab's far face, which DFT holds as they are. r²SCAN+rVV10 in our DFT code (PAW, 480 eV, dipole correction) relaxed up to 6 Å on each side of the interface, and the same atoms of each slab alone, for up to three pairs of endings. The values are those of the pair with the highest work of separation less the cost of its two cuts, which is the potential's less what the bare slabs gain in DFT. Band edges are those of the unstrained bulk crystals in HSE06, plus any spin–orbit shift from r²SCAN in VASP, lined up by the atoms' potentials in each slab's middle, and followed to the interface along any field there.", "check_against_measurements": {"summary": "The barriers were compared with published measurements on 249 pairs, whatever face was measured and with a pair's two barriers related by its measured gap, and were 0.45 eV off for electrons and 0.53 for holes (root mean square), with the largest misses on wide gaps. Their differences between two substrates under one metal beat predicting none, though for electrons only narrowly without the gaps of over 5 eV, but those between two metals on one substrate didn't: they were 0.44 eV off against 0.38, though 70% of those measured at 0.2 eV or more had the right sign. The works were compared with those of 62 pairs, mostly from liquid drops on ceramics or glass and then raised by 28% (the median by which the solid metals' calculated surface energies exceed their liquids' measured surface tensions), and were 0.76 J/m² too high on average, most of all on nitrides, SiC and diamond, and their differences were worse than predicting none (1.04 against 0.54 J/m²). The dipole is unchecked. Where two metals' barriers were calculated to differ by 0.65 eV or more, the measured difference was typically a third of that, so a ranking of metals is the calculation's, and may not hold in real contacts. The 25 electron barriers that were calculated at 0.6 eV or less, with 1.5 eV or more for holes, were 0.5 eV too low on average. About a fifth of the library was added after this comparison: most of its magnets, ordered alloys and semimetals, every crystal of over 24 atoms, and those with Pr, Nd or a noble gas. Eleven electron barriers with those metals, seven of them Cr's, were then 0.77 eV off, or 0.43 without Cr on BN, which was 2.2 eV too low. Three more were stopped unfinished.", "properties": {"electron barrier": {"bar": "missed, with an error in a change of substrate of 0.63 eV, against a bar of 0.40 and 1.31 for predicting no change", "least_change_taken_as_resolved": "0.65 eV"}, "hole barrier": {"bar": "missed, with an error in a change of substrate of 0.80 eV, against a bar of 0.40 and 1.71 for predicting no change", "least_change_taken_as_resolved": "0.8 eV"}}, "failed": {"a barrier's change between two metals on one substrate": "an error of 0.44 eV, against a bar of 0.40 and 0.38 for predicting no change", "work of separation": "an error in a change of 1.04 J/m², against a bar of 0.45 and 0.54 for predicting no change"}}, "known_limit": "Against measurements of liquid metals on crystals with a gap, this method's works of separation did worse than predicting no change. They are those of ideal, clean faces, and can be many times the measured ones, above all on diamond, SiC and nitrides. Our DFT code often warns that a k-mesh, which is shifted off Γ, lacks the crystal's symmetry. For 107 bulk crystals with that warning, the HSE06 gaps were within 0.1 eV of VASP's. Its effect on the slabs is untested.", "warnings": ["Nothing tests how far the two crystals would react in time, or whether this interface could be grown. Other faces, endings or oxygen contents can give very different values."], "caution": "Some of these results are doubtful; see the notes after them.", "substrate": {"formula": "MgTi2O5", "space_group": "Cmcm", "lattice_lengths_A": [3.732, 9.705, 9.969], "face": "(110)", "cells_in_the_ending": 1, "outer_planes_before_relaxing": "O₂, MgTi₂O at 0.5 Å, O₂ at 0.9 Å, O₂ at 1.3 Å", "on_the_relaxed_bare_face": "each element's outermost atom lies at a depth of 0.0 Å for O, 0.4 Å for Mg and 0.7 Å for Ti", "hse06_gap_eV": 4.45, "r2scan_rvv10_gap_without_spin_orbit_coupling_eV": 3.23, "spin_orbit_coupling_included": false, "bare_ionisation_energy_eV": 7.73, "bare_electron_affinity_eV": 3.28}, "film": {"formula": "TiSi2", "space_group": "Cmcm", "lattice_lengths_A": [3.522, 13.501, 3.563], "face": "(010)", "cells_in_the_ending": 1, "outer_planes_before_relaxing": "Ti, Si at 0.6 Å, Si at 2.2 Å, Ti at 2.8 Å", "on_the_relaxed_bare_face": "each element's outermost atom lies at a depth of 0.0 Å for Ti and 0.1 Å for Si", "note": "The lattice lengths are the unstrained crystal's, and the bare levels the strained film's.", "bare_work_function_eV": 3.69}, "fit": "4 cells of TiSi₂(010) on 1 of MgTi₂O₅(110), with [10-1] along [1-10], in 51.8 Å² and 144 atoms; the film is strained by +3.8% and −0.6% in the plane and −0.7% along its normal", "values": {"electron_barrier_eV": 0.62, "hole_barrier_eV": 3.83, "work_of_separation_J_per_m2": 1.66, "shortest_distance_across_A": 1.92, "interface_dipole_eV": -0.2}, "standard_errors": {"electron_barrier_eV": 0.2, "hole_barrier_eV": 0.2, "interface_dipole_eV": 0.2}, "definitions": {"electron_barrier_eV": "The substrate's conduction edge less the Fermi level.", "hole_barrier_eV": "The Fermi level less the substrate's valence edge.", "work_of_separation_J_per_m2": "The energy to part the interface into two relaxed slabs, with the film still strained.", "shortest_distance_across_A": "The shortest distance between an atom of the substrate and one of the film.", "interface_dipole_eV": "How far joining raises the film's levels against the substrate's, from where a common vacuum level puts them.", "standard_errors": "Rough allowances for tied endings, a field in a slab, charge in r²SCAN's bands or a semimetal's gap on the k-mesh. They aren't statistical, and leave out the method's own error."}, "search": ["the learned potential PET-MAD, with D3's dispersion, relaxed 30 placings of 3 pairs of endings, and has a work of separation of 1.82 J/m² for this one", "MgTi₂O₅ ends, before relaxing and in one cell of its face, in O₂, MgTi₂O at 0.5 Å, O₂ at 0.9 Å, O₂ at 1.3 Å", "TiSi₂ ends, before relaxing and in one cell of its face, in Ti, Si at 0.6 Å, Si at 2.2 Å, Ti at 2.8 Å"], "other_endings": ["in the same DFT with TiSi₂ ending in Si₂, Ti at 2.0 Å, Si at 2.6 Å, which ranks 0.60 J/m² behind: electron barrier 0.61 eV, hole barrier 3.84 eV, dipole +1.36 eV and work of separation 1.07 J/m², with a bare work function of 5.25 eV for TiSi₂ and Si–O nearest across (its joined cell's furthest atom, of O, moved 0.47 Å)", "in the same DFT with TiSi₂ ending in Si, Ti at 0.6 Å, Si₂ at 2.6 Å, which ranks 0.63 J/m² behind: electron barrier 0.55 eV, hole barrier 3.90 eV, dipole +0.39 eV and work of separation 0.98 J/m², with a bare work function of 4.21 eV for TiSi₂ and Si–O nearest across (its joined cell's furthest atom, of Si, moved 0.42 Å; less sure, for charge in r²SCAN's own bands)"], "bonding": "shortest distance across 1.92 Å (Ti–O, the film's atom first); contacts within 1.17 times their covalent radii and 0.7 Å of both atoms' shortest: Ti–O 7.7 per nm² at 1.92–2.16 Å, Si–Ti 1.9 per nm² at 2.72 Å", "structure": {"cell_A": [[5.199, 0.0, 0.0], [0.0, 9.969, 0.0], [0.0, 0.0, 46.08]], "symbols": "O O O Mg Ti Ti O O O O Ti Ti Mg O O O O O O Mg Ti Ti O O O O Ti Ti Mg O O O O O O Mg Ti Ti O O O O Ti Ti Mg O O O O O O Mg Ti Ti O O O O Ti Ti Mg O O O O O O Mg Ti Ti O O O O Ti Ti Mg O O O O O O Mg Ti Ti O O O O Ti Ti Mg O O O Si Si Ti Si Si Ti Si Si Ti Si Si Ti Si Si Ti Si Si Ti Si Si Ti Si Si Ti Si Si Ti Si Si Ti Si Si Ti Si Si Ti Si Si Ti Si Si Ti Si Si Ti Si Si Ti", "substrate_atoms": 96, "positions_from_the_learned_potential_A": [[4.05, 9.41, 6.74], [4.04, 5.54, 6.74], [4.89, 2.49, 6.96], [4.97, 7.48, 7.14], [0.21, 4.3, 7.42], [0.21, 0.69, 7.42], [1.19, 8.85, 7.4], [1.19, 6.1, 7.39], [1.95, 1.11, 7.94], [1.95, 3.88, 7.94], [2.77, 5.63, 8.12], [2.77, 9.32, 8.12], [3.24, 2.49, 8.47], [3.5, 7.48, 8.52], [4.42, 0.7, 8.93], [4.42, 4.29, 8.93], [2.53, 9.38, 10.15], [2.53, 5.58, 10.15], [3.37, 2.49, 10.52], [3.56, 7.48, 10.54], [4.14, 4.32, 10.85], [4.14, 0.66, 10.85], [4.94, 8.84, 11.09], [4.94, 6.11, 11.09], [0.56, 1.13, 11.49], [0.56, 3.86, 11.49], [1.36, 5.65, 11.72], [1.36, 9.3, 11.72], [1.94, 2.49, 11.94], [2.13, 7.48, 12.02], [3.0, 0.62, 12.35], [3.0, 4.36, 12.35], [1.18, 9.35, 13.65], [1.18, 5.61, 13.65], [2.04, 2.49, 13.98], [2.24, 7.48, 14.06], [2.81, 4.32, 14.28], [2.81, 0.67, 14.28], [3.59, 8.84, 14.58], [3.59, 6.12, 14.58], [4.44, 1.13, 14.9], [4.44, 3.85, 14.9], [0.03, 5.65, 15.2], [0.03, 9.3, 15.2], [0.6, 2.49, 15.43], [0.79, 7.48, 15.5], [1.66, 0.62, 15.83], [1.66, 4.36, 15.83], [5.04, 9.35, 17.13], [5.04, 5.61, 17.13], [0.7, 2.49, 17.46], [0.9, 7.48, 17.54], [1.47, 4.32, 17.76], [1.47, 0.67, 17.76], [2.25, 8.84, 18.06], [2.25, 6.12, 18.06], [3.1, 1.13, 18.39], [3.1, 3.85, 18.39], [3.89, 5.65, 18.69], [3.89, 9.3, 18.69], [4.46, 2.49, 18.91], [4.65, 7.48, 18.98], [0.32, 0.62, 19.32], [0.32, 4.36, 19.32], [3.7, 9.35, 20.61], [3.7, 5.61, 20.61], [4.56, 2.49, 20.95], [4.76, 7.48, 21.02], [0.14, 4.35, 21.22], [0.14, 0.69, 21.2], [0.91, 8.84, 21.52], [0.93, 6.12, 21.56], [1.74, 1.13, 21.9], [1.75, 3.87, 21.91], [2.56, 5.65, 22.19], [2.53, 9.28, 22.12], [3.12, 2.52, 22.39], [3.34, 7.47, 22.45], [4.12, 0.64, 22.76], [4.2, 4.38, 22.81], [2.35, 9.22, 24.07], [2.42, 5.64, 24.17], [3.29, 2.6, 24.46], [3.51, 7.45, 24.45], [4.03, 4.46, 24.74], [4.03, 0.67, 24.62], [4.73, 8.91, 25.05], [4.95, 6.06, 24.86], [0.48, 1.2, 25.11], [0.39, 3.82, 26.0], [1.26, 5.66, 25.94], [1.24, 9.4, 25.56], [1.85, 2.44, 25.73], [1.57, 7.59, 26.13], [2.82, 0.63, 26.15], [3.0, 4.84, 26.35], [4.5, 9.21, 39.34], [1.89, 9.21, 39.32], [0.6, 0.49, 37.32], [0.6, 7.96, 36.85], [1.9, 1.73, 35.24], [1.9, 9.21, 34.64], [0.6, 0.49, 32.7], [0.61, 7.96, 32.67], [4.52, 9.22, 30.71], [1.9, 9.21, 30.07], [0.53, 0.47, 28.4], [3.11, 0.49, 28.04], [4.5, 4.22, 39.34], [1.89, 4.23, 39.32], [0.6, 5.47, 37.32], [0.6, 2.98, 36.85], [1.9, 6.72, 35.24], [1.9, 4.22, 34.64], [0.6, 5.47, 32.71], [0.59, 2.98, 32.67], [4.47, 4.22, 30.73], [1.85, 4.2, 30.19], [0.62, 5.52, 28.6], [3.2, 5.42, 28.19], [1.9, 1.73, 39.34], [4.49, 1.73, 39.32], [3.2, 2.98, 37.32], [3.2, 0.49, 36.85], [4.5, 4.22, 35.24], [4.5, 1.73, 34.64], [3.18, 2.97, 32.7], [3.2, 0.49, 32.67], [1.87, 1.72, 30.72], [4.47, 1.72, 30.08], [3.02, 2.92, 28.57], [0.4, 3.11, 28.08], [1.9, 6.71, 39.34], [4.49, 6.72, 39.32], [3.2, 7.96, 37.32], [3.2, 5.47, 36.85], [4.5, 9.21, 35.24], [4.5, 6.72, 34.64], [3.21, 7.97, 32.7], [3.2, 5.47, 32.68], [1.92, 6.72, 30.73], [4.55, 6.74, 30.22], [3.38, 7.98, 28.57], [0.83, 7.89, 28.03]], "relaxed_positions_A": [[4.05, 9.41, 6.74], [4.04, 5.54, 6.74], [4.89, 2.49, 6.96], [4.97, 7.48, 7.14], [0.21, 4.3, 7.42], [0.21, 0.69, 7.42], [1.19, 8.85, 7.4], [1.19, 6.1, 7.39], [1.95, 1.11, 7.94], [1.95, 3.88, 7.94], [2.77, 5.63, 8.12], [2.77, 9.32, 8.12], [3.24, 2.49, 8.47], [3.5, 7.48, 8.52], [4.42, 0.7, 8.93], [4.42, 4.29, 8.93], [2.53, 9.38, 10.15], [2.53, 5.58, 10.15], [3.37, 2.49, 10.52], [3.56, 7.48, 10.54], [4.14, 4.32, 10.85], [4.14, 0.66, 10.85], [4.94, 8.84, 11.09], [4.94, 6.11, 11.09], [0.56, 1.13, 11.49], [0.56, 3.86, 11.49], [1.36, 5.65, 11.72], [1.36, 9.3, 11.72], [1.94, 2.49, 11.94], [2.13, 7.48, 12.02], [3.0, 0.62, 12.35], [3.0, 4.36, 12.35], [1.18, 9.35, 13.65], [1.18, 5.61, 13.65], [2.04, 2.49, 13.98], [2.24, 7.48, 14.06], [2.81, 4.32, 14.28], [2.81, 0.67, 14.28], [3.59, 8.84, 14.58], [3.59, 6.12, 14.58], [4.44, 1.13, 14.9], [4.44, 3.85, 14.9], [0.03, 5.65, 15.2], [0.03, 9.3, 15.2], [0.6, 2.49, 15.43], [0.79, 7.48, 15.5], [1.66, 0.62, 15.83], [1.66, 4.36, 15.83], [5.04, 9.35, 17.13], [5.04, 5.61, 17.13], [0.7, 2.49, 17.46], [0.9, 7.48, 17.54], [1.47, 4.32, 17.76], [1.47, 0.67, 17.76], [2.25, 8.84, 18.06], [2.25, 6.12, 18.06], [3.1, 1.13, 18.39], [3.1, 3.85, 18.39], [3.89, 5.65, 18.69], [3.89, 9.3, 18.69], [4.46, 2.49, 18.91], [4.65, 7.48, 18.98], [0.32, 0.62, 19.32], [0.32, 4.36, 19.32], [3.7, 9.35, 20.61], [3.7, 5.61, 20.61], [4.56, 2.49, 20.95], [4.76, 7.48, 21.02], [0.13, 4.34, 21.25], [0.14, 0.69, 21.23], [0.91, 8.84, 21.52], [0.92, 6.12, 21.56], [1.75, 1.14, 21.9], [1.76, 3.86, 21.89], [2.55, 5.65, 22.21], [2.54, 9.28, 22.14], [3.13, 2.52, 22.41], [3.32, 7.46, 22.46], [4.15, 0.63, 22.77], [4.21, 4.37, 22.81], [2.37, 9.25, 24.06], [2.39, 5.6, 24.15], [3.28, 2.58, 24.47], [3.46, 7.44, 24.51], [3.98, 4.47, 24.76], [4.02, 0.65, 24.65], [4.72, 8.88, 25.11], [4.9, 6.05, 24.89], [0.47, 1.19, 25.12], [0.38, 3.79, 26.06], [1.22, 5.69, 26.0], [1.25, 9.38, 25.56], [1.84, 2.42, 25.74], [1.66, 7.58, 26.07], [2.82, 0.63, 26.18], [2.98, 4.9, 26.37], [4.45, 9.26, 39.43], [1.84, 9.27, 39.41], [0.54, 0.54, 37.41], [0.54, 8.02, 36.94], [1.84, 1.79, 35.33], [1.84, 9.26, 34.73], [0.54, 0.54, 32.77], [0.55, 8.02, 32.74], [4.46, 9.28, 30.76], [1.83, 9.26, 30.09], [0.48, 0.53, 28.47], [3.05, 0.55, 28.08], [4.45, 4.28, 39.43], [1.84, 4.28, 39.41], [0.54, 5.53, 37.41], [0.54, 3.03, 36.94], [1.84, 6.77, 35.33], [1.84, 4.28, 34.73], [0.54, 5.52, 32.78], [0.53, 3.03, 32.74], [4.43, 4.28, 30.79], [1.82, 4.26, 30.22], [0.58, 5.56, 28.63], [3.16, 5.49, 28.2], [1.85, 1.79, 39.43], [4.44, 1.79, 39.41], [3.14, 3.03, 37.41], [3.14, 0.54, 36.94], [4.44, 4.28, 35.33], [4.44, 1.79, 34.73], [3.13, 3.03, 32.77], [3.14, 0.54, 32.74], [1.82, 1.77, 30.77], [4.42, 1.79, 30.14], [3.0, 2.99, 28.6], [0.38, 3.16, 28.03], [1.85, 6.77, 39.43], [4.44, 6.77, 39.41], [3.14, 8.02, 37.41], [3.14, 5.53, 36.94], [4.44, 9.26, 35.33], [4.44, 6.77, 34.73], [3.15, 8.02, 32.76], [3.15, 5.53, 32.75], [1.86, 6.76, 30.79], [4.49, 6.79, 30.22], [3.32, 8.03, 28.57], [0.77, 7.93, 28.0]], "largest_force_eV_per_A": 0.064}, "notes_on_the_results": {"warnings": ["The Fermi level has reached r²SCAN's own conduction band, whose carriers hold it back, so the barriers are less sure. The edges are read just behind the relaxed atoms."]}, "run_times": ["structure search with the learned potential PET-MAD and D3 (144 atoms): 307 s on 16 vCPUs (AMD EPYC).", "r²SCAN+rVV10 potentials and edges of a bulk crystal in our DFT code (16 atoms): 15 s on 16 vCPUs (Intel Xeon).", "HSE06 band edges of a bulk crystal in our DFT code (16 atoms): 21 s on 16 vCPUs (Intel Xeon).", "r²SCAN+rVV10 relaxation of a slab in our DFT code, 7 runs (48 to 144 atoms): 58 to 565 s each on 16 vCPUs (Intel Xeon).", "r²SCAN+rVV10 single point of a slab in our DFT code, 7 runs (48 to 144 atoms): 29 to 600 s each on 16 vCPUs (Intel Xeon)."]}